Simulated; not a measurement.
{"series": "Local modes of C_Si–V_Si in 4H-SiC, by charge", "what_changes": "the charge", "about": "These values are gathered from the members' own records, and the series may have further members that aren't given here. A pair of members is compared in the methods that have both. The methods disagree on it if two put it in opposite orders, each by more than any stated margin, and it's otherwise too close to tell if one is within that margin. Signs are counted likewise. A percentage is null where the mean size is within the margin. Agreement between methods doesn't show that they're right.", "quantities": [{"quantity": "the harmonic wavenumber of the highest local vibrational mode of the defect's light atoms and their neighbours, in cm⁻¹", "methods_and_checks": ["Plane-wave PAW DFT in VASP, by finite displacements, in cells of 64 to 224 sites. Each method relaxes the defect itself, on one fixed lattice. A mode counts as local only outside the host's phonon bands, so a defect with none may still vibrate faster than one whose mode lies in a gap between them. Another method's value is for the mode that is highest in r²SCAN, though it may not be that method's own highest. It's r²SCAN's value times their ratio, which may be from a smaller cell or fewer k-points. A small v is a vacancy. For modes of heavier atoms, r²SCAN passed a check against 45 measured lines in semiconductors, with none in an oxide. It found no mode for one. Its harmonic values of the rest were 2.0% off on average and 9% at worst, and its changes between defects in one host were 8% off, with the right sign in 269 of the 270 that were over 3%. HSE06 was about 2% off, and PBEsol and RPBE 3 to 4% too low."], "members": [{"member": "-1", "note": "In r²SCAN it lies in the gap between the host's phonon bands, from 627 to 740 cm⁻¹. It's mostly a motion of the atoms about the light ones.", "r²SCAN": 715.0, "HSE06": 722.0, "PBEsol": 702.0, "RPBE": 708.0}, {"member": "0", "note": "In r²SCAN it lies in the gap between the host's phonon bands, from 627 to 740 cm⁻¹. It's mostly a motion of the atoms about the light ones.", "r²SCAN": 710.0, "HSE06": 737.0, "PBEsol": 721.0, "RPBE": 722.0}, {"member": "+1", "note": "In r²SCAN it lies in the gap between the host's phonon bands, from 627 to 740 cm⁻¹. It's mostly a motion of the atoms about the light ones.", "r²SCAN": 711.0, "HSE06": 714.0, "PBEsol": 697.0, "RPBE": 703.0}], "agreement": {"margin": 10.0, "all methods": {"on_each_member's_sign": {"agree": 3, "disagree": 0}, "on_each_pair's_order": {"agree": 0, "disagree": 0, "too_close_to_tell": 3}}, "HSE06 against r²SCAN": {"on_each_member's_sign": {"agree": 3, "disagree": 0}, "on_each_pair's_order": {"agree": 0, "disagree": 0, "too_close_to_tell": 3}, "mean_difference": 12.3, "mean_absolute_difference_as_percent_of_the_mean_size": 1.7, "mean_absolute_difference_in_changes_between_members_as_percent_of_their_mean_size": null}, "PBEsol against r²SCAN": {"on_each_member's_sign": {"agree": 3, "disagree": 0}, "on_each_pair's_order": {"agree": 0, "disagree": 0, "too_close_to_tell": 3}, "mean_difference": -5.33, "mean_absolute_difference_as_percent_of_the_mean_size": 1.8, "mean_absolute_difference_in_changes_between_members_as_percent_of_their_mean_size": null}, "RPBE against r²SCAN": {"on_each_member's_sign": {"agree": 3, "disagree": 0}, "on_each_pair's_order": {"agree": 0, "disagree": 0, "too_close_to_tell": 3}, "mean_difference": -1.0, "mean_absolute_difference_as_percent_of_the_mean_size": 1.3, "mean_absolute_difference_in_changes_between_members_as_percent_of_their_mean_size": null}}}]}